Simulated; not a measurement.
{"material": "R3c LiNbO₃(11-20) on I4/mmm Ba₂ZrS₄(101)", "family": "junctions of semiconductors and insulators", "design": {"substrate": "Ba2ZrS4", "film": "LiNbO3", "fit": 1}, "method": "One abrupt interface between two stoichiometric slabs in vacuum, at 0 K, with the film strained to the substrate. Indices are on the axes of each space group's standard setting. Each crystal was relaxed beforehand in r²SCAN+rVV10 in VASP. The learned potential PET-MAD ranked its faces and endings, and with D3 chose the arrangement, and but for magnetic metals and some other magnets set the film's thinning and inner displacements and each slab's far face, which DFT holds as they are. r²SCAN+rVV10 in our DFT code (PAW, 480 eV, dipole correction) relaxed up to 6 Å on each side of the interface, and the same atoms of each slab alone, for up to three pairs of endings. The values are those of the pair with the highest work of separation less the cost of its two cuts, which is the potential's less what the bare slabs gain in DFT. Band edges are those of the unstrained bulk crystals in HSE06, plus any spin–orbit shift from r²SCAN in VASP, lined up by the atoms' potentials in each slab's middle, and followed to the interface along any field there.", "check_against_measurements": {"summary": "The valence offsets were compared with published measurements on 103 pairs, whatever face was measured, and the conduction offsets on 40, many of them derived from measured gaps. They were 0.91 and 0.93 eV off (root mean square). Half of the valence offsets were within 0.38 eV, but 19 missed by over 1 eV, and the worst by 3.9 eV. Sorted afterwards, those with a face that is said to be made neutral by a partly filled plane, or with a warning of a field, did no better than predicting no change, and those with a gap of over 6 eV were about 1.2 eV off. The work and the dipole are unchecked. About a fifth of the library was added after this comparison: most of its magnets, ordered alloys and semimetals, every crystal of over 24 atoms, and those with Pr, Nd or a noble gas.", "properties": {"valence offset": {"bar": "missed, with a mean error in a change of 0.92 eV, against a bar of 0.35 and 1.76 for predicting no change", "least_change_taken_as_resolved": "0.95 eV"}, "conduction offset": {"bar": "missed, with a mean error in a change of 0.70 eV, against a bar of 0.35 and 1.42 for predicting no change", "least_change_taken_as_resolved": "0.95 eV"}}}, "known_limit": "Our DFT code often warns that a k-mesh, which is shifted off Γ, lacks the crystal's symmetry. For 107 bulk crystals with that warning, the HSE06 gaps were within 0.1 eV of VASP's. Its effect on the slabs is untested.", "warnings": ["Nothing tests how far the two crystals would react in time, or whether this interface could be grown. Other faces, endings or oxygen contents can give very different values."], "caution": "Some of these results are doubtful; see the notes after them.", "substrate": {"formula": "Ba2ZrS4", "space_group": "I4/mmm", "lattice_lengths_A": [4.958, 4.958, 15.764], "face": "(101)", "cells_in_the_ending": 2, "outer_planes_before_relaxing": "Ba, S₂ at 0.9 Å, Zr₂S₂ at 1.7 Å, S₂ at 2.5 Å", "on_the_relaxed_bare_face": "each element's outermost atom lies at a depth of 0.0 Å for Ba, 0.4 Å for S and 1.1 Å for Zr", "hse06_gap_eV": 1.36, "r2scan_rvv10_gap_without_spin_orbit_coupling_eV": 0.9, "spin_orbit_coupling_included": true, "bare_ionisation_energy_eV": 5.12, "bare_electron_affinity_eV": 3.75}, "film": {"formula": "LiNbO3", "space_group": "R3c", "lattice_lengths_A": [5.112, 5.112, 13.817], "face": "(11-20)", "cells_in_the_ending": 1, "outer_planes_before_relaxing": "O₂, O at 0.3 Å, Li₂Nb₂ at 1.0 Å, O₂ at 1.8 Å", "on_the_relaxed_bare_face": "each element's outermost atom lies at a depth of 0.0 Å for O, 0.8 Å for Li and 1.2 Å for Nb", "note": "The lattice lengths are the unstrained crystal's, and the bare levels the strained film's.", "hse06_gap_eV": 5.04, "r2scan_rvv10_gap_without_spin_orbit_coupling_eV": 4.02, "spin_orbit_coupling_included": true, "bare_ionisation_energy_eV": 8.82, "bare_electron_affinity_eV": 3.79}, "fit": "2 cells of LiNbO₃(11-20) on 2 of Ba₂ZrS₄(101), with [1-100] along [11-1], in 81.9 Å² and 230 atoms; the film is strained by +3.1% and −2.6% in the plane and −0.1% along its normal", "values": {"valence_offset_eV": -2.6, "conduction_offset_eV": 1.07, "work_of_separation_J_per_m2": 1.06, "shortest_distance_across_A": 2.03, "interface_dipole_eV": 1.11, "alignment": "straddling (type I), with the lower conduction edge in Ba₂ZrS₄ and the higher valence edge in Ba₂ZrS₄"}, "standard_errors": {}, "definitions": {"valence_offset_eV": "The film's valence edge less the substrate's.", "conduction_offset_eV": "The film's conduction edge less the substrate's.", "work_of_separation_J_per_m2": "The energy to part the interface into two relaxed slabs, with the film still strained.", "shortest_distance_across_A": "The shortest distance between an atom of the substrate and one of the film.", "interface_dipole_eV": "How far joining raises the film's levels against the substrate's, from where a common vacuum level puts them."}, "search": ["the learned potential PET-MAD, with D3's dispersion, relaxed 96 placings of 6 pairs of endings, and has a work of separation of 1.15 J/m² for this one", "Ba₂ZrS₄(101) is made neutral by a partly filled outer plane, and ends, before relaxing and in 2 cells of its face, in Ba, S₂ at 0.9 Å, Zr₂S₂ at 1.7 Å, S₂ at 2.5 Å", "LiNbO₃ ends, before relaxing and in one cell of its face, in O₂, O at 0.3 Å, Li₂Nb₂ at 1.0 Å, O₂ at 1.8 Å"], "other_endings": ["in the same DFT with Ba₂ZrS₄ ending in S, Ba₂ at 0.7 Å, S₂ at 1.6 Å, Zr₂S₂ at 2.4 Å and LiNbO₃ ending in O, O at 0.7 Å, O at 1.0 Å, Li₂Nb₂ at 1.7 Å (the cut goes through a plane of O₃, and leaves it partly filled, with O), which ranks 0.12 J/m² behind: valence offset −3.46 eV, conduction offset +0.22 eV, dipole +0.42 eV and work of separation 0.77 J/m², with a bare ionisation energy of 5.25 eV for Ba₂ZrS₄, a bare ionisation energy of 9.14 eV for LiNbO₃ and O–Zr nearest across (its joined cell's furthest atom, of O, moved 0.79 Å)", "in the same DFT with Ba₂ZrS₄ ending in Ba, S₂ at 0.7 Å, Ba₂ at 1.3 Å, S₂ at 2.3 Å, which ranks 0.15 J/m² behind: valence offset −2.50 eV, conduction offset +1.18 eV, dipole +1.93 eV and work of separation 0.92 J/m², with a bare ionisation energy of 4.40 eV for Ba₂ZrS₄ and Nb–S nearest across (its joined cell's furthest atom, of O, moved 2.31 Å; less sure, for a rearranged joined cell, a rearranged bare slab and the start of a reaction or of mixing)"], "bonding": "shortest distance across 2.03 Å (O–Zr, the film's atom first); contacts within 1.17 times their covalent radii and 0.7 Å of both atoms' shortest: O–Zr 2.4 per nm² at 2.03–2.12 Å, Nb–S 2.4 per nm² at 2.36–2.68 Å, Li–S 2.4 per nm² at 2.53–2.64 Å, O–Ba 3.7 per nm² at 2.69–2.83 Å, Nb–Ba 1.2 per nm² at 3.30 Å", "structure": {"cell_A": [[-2.479, 8.263, 0.0], [-9.917, 0.0, 0.0], [0.0, 0.0, 57.6]], "symbols": "Ba S S Ba Ba S S Zr S Zr S S S Ba Ba S S Ba Ba S S Zr S Zr S S S Ba Ba S S Ba Ba S S Zr S Zr S S S Ba Ba S S Ba Ba S S Zr S Zr S S S Ba Ba S S Ba Ba S S Zr S Zr S S S Ba O O O Li Li Nb Nb O O O O O O Li Li Nb Nb O O O O O O Li Li Nb Nb O O O O O O Li Li Nb Nb O O O O O O Li Li Nb Nb O O O O O O Li Li Nb Nb O O O O O O Li Li Nb Nb O O O O O O Li Li Nb Nb O O O O O O Li Li Nb Nb O O O O O O Li Li Nb Nb O O O O O O Li Li Nb Nb O O O O O O Li Li Nb Nb O O O O O O Li Li Nb Nb O O O O O O Li Li Nb Nb O O O O O O Li Li Nb Nb O O O O O O Li Li Nb Nb O O O", "substrate_atoms": 70, "positions_from_the_learned_potential_A": [[-7.44, 4.79, 6.91], [-9.68, 6.96, 7.13], [-5.2, 6.96, 7.14], [-9.9, 0.38, 8.25], [-4.96, 0.52, 8.45], [-9.6, 3.45, 8.73], [-5.28, 3.51, 8.76], [-9.94, 5.91, 9.39], [-2.48, 5.75, 9.44], [-4.94, 5.94, 9.4], [-7.44, 6.01, 9.77], [-7.56, 0.11, 10.41], [-2.36, 0.16, 10.4], [-7.47, 3.11, 11.31], [-2.46, 3.1, 11.37], [-9.97, 5.19, 11.88], [-4.91, 5.21, 11.89], [-2.48, 7.34, 12.58], [-7.44, 7.34, 12.58], [-9.92, 2.0, 13.5], [-4.96, 2.0, 13.5], [-9.92, 4.46, 14.28], [-2.48, 4.46, 14.28], [-4.96, 4.46, 14.28], [-7.44, 4.46, 14.28], [-9.92, 6.92, 15.05], [-4.96, 6.92, 15.05], [-7.44, 1.59, 15.97], [-2.48, 1.59, 15.97], [-9.92, 3.72, 16.64], [-4.96, 3.72, 16.64], [-2.48, 5.85, 17.31], [-7.44, 5.85, 17.31], [-9.92, 0.52, 18.23], [-4.96, 0.52, 18.23], [-9.92, 2.98, 19.01], [-2.48, 2.98, 19.01], [-4.96, 2.98, 19.01], [-7.44, 2.98, 19.01], [-9.92, 5.44, 19.78], [-4.96, 5.44, 19.78], [-7.44, 0.1, 20.7], [-2.48, 0.1, 20.7], [-9.92, 2.23, 21.37], [-4.96, 2.23, 21.37], [-2.48, 4.36, 22.04], [-7.44, 4.36, 22.04], [-2.48, 7.29, 22.96], [-7.44, 7.29, 22.96], [-9.92, 1.49, 23.74], [-2.48, 1.49, 23.74], [-4.96, 1.49, 23.74], [-7.44, 1.49, 23.74], [-9.86, 3.98, 24.37], [-4.97, 3.97, 24.43], [-9.87, 6.89, 25.32], [-4.96, 6.93, 25.3], [-9.98, 0.94, 26.16], [-4.96, 0.86, 26.15], [-2.5, 2.76, 26.68], [-7.47, 2.93, 26.57], [-2.36, 5.79, 27.23], [-7.29, 5.84, 27.48], [-2.46, 7.96, 28.45], [-4.94, 8.16, 28.26], [-7.51, 8.07, 28.57], [-7.42, 0.11, 28.04], [-9.39, 2.04, 29.65], [-4.38, 2.15, 29.36], [-4.63, 5.23, 29.27], [-4.75, 2.09, 50.55], [-8.4, 1.45, 50.69], [-9.99, 3.56, 50.1], [-1.18, 1.92, 49.73], [-10.73, 7.95, 49.92], [-8.2, 2.61, 49.36], [-11.17, 4.88, 49.44], [-6.72, 1.61, 48.68], [-2.44, 3.16, 48.84], [-1.16, 0.21, 48.88], [-9.43, 2.26, 47.9], [-4.09, 1.11, 47.84], [-11.15, 7.77, 47.72], [-6.03, 1.86, 46.94], [-9.22, 3.98, 46.9], [-3.14, 2.81, 47.15], [-10.03, 0.63, 47.07], [-1.85, 1.59, 46.45], [-3.61, 7.31, 46.17], [-2.65, 4.26, 46.06], [-4.53, 2.18, 45.46], [-9.18, 1.07, 45.43], [-9.94, 3.61, 45.17], [-1.14, 1.82, 44.51], [-10.43, 8.02, 44.49], [-8.12, 2.74, 44.51], [-11.22, 4.81, 44.49], [-6.84, 1.54, 43.83], [-2.36, 3.14, 43.6], [-1.45, 0.11, 43.51], [-9.5, 2.17, 42.93], [-4.23, 1.07, 42.85], [-11.18, 7.74, 42.62], [-6.09, 1.82, 41.96], [-9.19, 3.89, 41.94], [-3.17, 2.74, 41.96], [-9.98, 0.68, 41.93], [-1.89, 1.54, 41.28], [-3.6, 7.27, 41.04], [-2.69, 4.24, 40.96], [-4.55, 2.17, 40.38], [-9.18, 1.07, 40.29], [-9.94, 3.61, 40.06], [-1.14, 1.82, 39.4], [-10.43, 8.02, 39.38], [-8.12, 2.74, 39.4], [-11.22, 4.81, 39.38], [-6.84, 1.54, 38.72], [-2.36, 3.14, 38.49], [-1.45, 0.11, 38.4], [-9.5, 2.17, 37.82], [-4.23, 1.07, 37.74], [-11.18, 7.74, 37.51], [-6.09, 1.82, 36.85], [-9.19, 3.89, 36.83], [-3.17, 2.74, 36.85], [-9.98, 0.68, 36.82], [-1.89, 1.54, 36.17], [-3.57, 7.25, 35.97], [-2.7, 4.26, 35.87], [-4.51, 2.18, 35.24], [-9.2, 1.04, 35.16], [-9.96, 3.61, 34.93], [-1.15, 1.81, 34.22], [-10.45, 8.01, 34.22], [-8.18, 2.67, 34.34], [-11.28, 4.8, 34.28], [-6.87, 1.5, 33.67], [-2.34, 3.13, 33.38], [-3.76, 8.24, 33.24], [-9.46, 2.19, 32.7], [-4.24, 1.05, 32.59], [-10.91, 7.91, 32.07], [-6.75, 1.74, 30.16], [-9.82, 3.88, 31.54], [-3.26, 2.84, 31.73], [-10.08, 0.81, 31.53], [-1.97, 1.4, 31.24], [-2.84, 7.42, 30.36], [-2.67, 4.28, 30.84], [-10.94, 6.23, 50.55], [-4.68, 5.58, 50.69], [-6.27, 7.7, 50.1], [-7.37, 6.06, 49.73], [-4.53, 3.82, 49.92], [-4.48, 6.74, 49.36], [-4.98, 0.75, 49.44], [-3.0, 5.74, 48.68], [-8.64, 7.29, 48.84], [-7.36, 4.34, 48.88], [-5.71, 6.39, 47.9], [-10.29, 5.24, 47.84], [-4.95, 3.64, 47.72], [-2.31, 5.99, 46.94], [-5.5, 8.11, 46.9], [-9.34, 6.95, 47.15], [-6.31, 4.76, 47.07], [-8.05, 5.72, 46.45], [-7.32, 3.18, 46.17], [-6.37, 0.13, 46.06], [-10.73, 6.31, 45.46], [-5.46, 5.21, 45.43], [-6.23, 7.74, 45.17], [-7.33, 5.96, 44.51], [-4.23, 3.89, 44.49], [-4.41, 6.87, 44.51], [-5.03, 0.68, 44.49], [-3.13, 5.67, 43.83], [-8.56, 7.27, 43.6], [-7.65, 4.24, 43.51], [-5.79, 6.31, 42.93], [-10.42, 5.2, 42.85], [-4.99, 3.61, 42.62], [-2.38, 5.96, 41.96], [-5.47, 8.02, 41.94], [-9.36, 6.87, 41.96], [-6.26, 4.81, 41.93], [-8.08, 5.67, 41.28], [-7.32, 3.14, 41.04], [-6.41, 0.11, 40.96], [-10.74, 6.31, 40.38], [-5.47, 5.2, 40.29], [-6.23, 7.74, 40.06], [-7.33, 5.96, 39.4], [-4.23, 3.89, 39.38], [-4.41, 6.87, 39.4], [-5.03, 0.68, 39.38], [-3.13, 5.67, 38.72], [-8.56, 7.27, 38.49], [-7.65, 4.24, 38.4], [-5.79, 6.31, 37.82], [-10.42, 5.2, 37.74], [-4.99, 3.61, 37.51], [-2.38, 5.96, 36.85], [-5.47, 8.02, 36.83], [-9.36, 6.87, 36.85], [-6.26, 4.81, 36.82], [-8.08, 5.67, 36.17], [-7.34, 3.11, 35.96], [-6.36, 0.08, 35.85], [-10.77, 6.32, 35.25], [-5.5, 5.22, 35.14], [-6.17, 7.7, 34.78], [-7.37, 5.99, 34.45], [-4.28, 3.92, 34.23], [-4.36, 6.9, 34.36], [-5.04, 0.74, 34.19], [-3.23, 5.62, 33.6], [-8.44, 7.21, 33.39], [-7.62, 4.27, 33.47], [-5.81, 6.21, 31.6], [-10.61, 5.34, 32.62], [-4.97, 3.64, 32.36], [-2.38, 5.99, 31.75], [-5.64, 8.11, 31.54], [-9.26, 6.9, 31.78], [-6.63, 4.58, 31.8], [-8.54, 5.28, 31.19], [-6.68, 3.67, 30.26], [-8.35, 7.95, 30.51]], "relaxed_positions_A": [[-7.44, 4.79, 6.91], [-9.68, 6.96, 7.13], [-5.2, 6.96, 7.14], [-9.9, 0.38, 8.25], [-4.96, 0.52, 8.45], [-9.6, 3.45, 8.73], [-5.28, 3.51, 8.76], [-9.94, 5.91, 9.39], [-2.48, 5.75, 9.44], [-4.94, 5.94, 9.4], [-7.44, 6.01, 9.77], [-7.56, 0.11, 10.41], [-2.36, 0.16, 10.4], [-7.47, 3.11, 11.31], [-2.46, 3.1, 11.37], [-9.97, 5.19, 11.88], [-4.91, 5.21, 11.89], [-2.48, 7.34, 12.58], [-7.44, 7.34, 12.58], [-9.92, 2.0, 13.5], [-4.96, 2.0, 13.5], [-9.92, 4.46, 14.28], [-2.48, 4.46, 14.28], [-4.96, 4.46, 14.28], [-7.44, 4.46, 14.28], [-9.92, 6.92, 15.05], [-4.96, 6.92, 15.05], [-7.44, 1.59, 15.97], [-2.48, 1.59, 15.97], [-9.92, 3.72, 16.64], [-4.96, 3.72, 16.64], [-2.48, 5.85, 17.31], [-7.44, 5.85, 17.31], [-9.92, 0.52, 18.23], [-4.96, 0.52, 18.23], [-9.92, 2.98, 19.01], [-2.48, 2.98, 19.01], [-4.96, 2.98, 19.01], [-7.44, 2.98, 19.01], [-9.92, 5.44, 19.78], [-4.96, 5.44, 19.78], [-7.44, 0.1, 20.7], [-2.48, 0.1, 20.7], [-9.92, 2.23, 21.37], [-4.96, 2.23, 21.37], [-2.48, 4.36, 22.04], [-7.44, 4.36, 22.04], [-2.48, 7.29, 22.96], [-7.44, 7.29, 22.96], [-9.92, 1.49, 23.74], [-2.48, 1.49, 23.74], [-4.96, 1.49, 23.74], [-7.44, 1.49, 23.74], [-9.86, 3.97, 24.41], [-4.97, 3.96, 24.47], [-9.86, 6.9, 25.32], [-4.96, 6.93, 25.3], [-9.99, 0.91, 26.16], [-4.97, 0.85, 26.15], [-2.49, 2.77, 26.67], [-7.49, 2.91, 26.58], [-2.32, 5.79, 27.26], [-7.27, 5.83, 27.51], [-2.45, 7.97, 28.44], [-4.93, 8.16, 28.3], [-7.49, 8.08, 28.53], [-7.43, 0.07, 28.12], [-9.42, 2.09, 29.64], [-4.36, 2.18, 29.38], [-4.62, 5.25, 29.27], [-4.76, 2.08, 50.57], [-8.42, 1.44, 50.7], [-10.0, 3.55, 50.11], [-1.19, 1.91, 49.74], [-10.74, 7.94, 49.93], [-8.22, 2.59, 49.37], [-11.19, 4.87, 49.45], [-6.74, 1.6, 48.69], [-2.45, 3.15, 48.85], [-1.18, 0.2, 48.89], [-9.44, 2.25, 47.91], [-4.11, 1.09, 47.85], [-11.16, 7.76, 47.73], [-6.04, 1.85, 46.95], [-9.23, 3.97, 46.91], [-3.16, 2.8, 47.16], [-10.04, 0.62, 47.08], [-1.87, 1.57, 46.46], [-3.62, 7.3, 46.18], [-2.66, 4.24, 46.08], [-4.54, 2.17, 45.48], [-9.19, 1.06, 45.44], [-9.96, 3.59, 45.18], [-1.15, 1.81, 44.52], [-10.45, 8.01, 44.5], [-8.14, 2.73, 44.52], [-11.24, 4.79, 44.5], [-6.86, 1.53, 43.84], [-2.38, 3.12, 43.61], [-1.46, 0.1, 43.53], [-9.52, 2.16, 42.94], [-4.24, 1.06, 42.86], [-11.2, 7.72, 42.63], [-6.11, 1.81, 41.97], [-9.21, 3.88, 41.95], [-3.18, 2.73, 41.97], [-10.0, 0.66, 41.95], [-1.9, 1.53, 41.29], [-3.62, 7.25, 41.06], [-2.7, 4.23, 40.97], [-4.56, 2.16, 40.39], [-9.2, 1.06, 40.3], [-9.96, 3.59, 40.07], [-1.15, 1.81, 39.41], [-10.45, 8.01, 39.39], [-8.14, 2.73, 39.42], [-11.24, 4.79, 39.39], [-6.86, 1.53, 38.73], [-2.38, 3.12, 38.5], [-1.46, 0.1, 38.42], [-9.52, 2.16, 37.83], [-4.24, 1.06, 37.75], [-11.2, 7.72, 37.52], [-6.11, 1.81, 36.86], [-9.21, 3.88, 36.84], [-3.18, 2.73, 36.86], [-10.0, 0.66, 36.84], [-1.9, 1.53, 36.18], [-3.59, 7.25, 35.98], [-2.7, 4.24, 35.89], [-4.51, 2.17, 35.26], [-9.2, 1.03, 35.19], [-9.96, 3.61, 34.95], [-1.16, 1.81, 34.21], [-10.47, 7.99, 34.21], [-8.19, 2.67, 34.34], [-11.29, 4.78, 34.27], [-6.88, 1.49, 33.7], [-2.34, 3.13, 33.39], [-3.72, 8.25, 33.27], [-9.45, 2.18, 32.71], [-4.25, 1.06, 32.59], [-10.88, 7.92, 32.04], [-6.75, 1.79, 30.13], [-9.83, 3.88, 31.53], [-3.27, 2.85, 31.72], [-10.08, 0.82, 31.51], [-1.97, 1.4, 31.27], [-2.84, 7.44, 30.36], [-2.67, 4.31, 30.87], [-10.96, 6.21, 50.57], [-4.7, 5.57, 50.7], [-6.28, 7.68, 50.11], [-7.39, 6.04, 49.74], [-4.55, 3.81, 49.93], [-4.5, 6.72, 49.37], [-4.99, 0.73, 49.45], [-3.02, 5.73, 48.69], [-8.65, 7.28, 48.85], [-7.37, 4.33, 48.89], [-5.72, 6.38, 47.91], [-10.3, 5.23, 47.85], [-4.96, 3.62, 47.73], [-2.33, 5.98, 46.95], [-5.52, 8.1, 46.91], [-9.36, 6.93, 47.16], [-6.32, 4.75, 47.08], [-8.07, 5.7, 46.46], [-7.34, 3.17, 46.18], [-6.38, 0.11, 46.08], [-10.74, 6.3, 45.48], [-5.47, 5.19, 45.44], [-6.24, 7.72, 45.18], [-7.35, 5.94, 44.52], [-4.25, 3.88, 44.5], [-4.42, 6.86, 44.52], [-5.04, 0.66, 44.5], [-3.14, 5.66, 43.84], [-8.58, 7.25, 43.61], [-7.66, 4.23, 43.53], [-5.8, 6.29, 42.94], [-10.44, 5.19, 42.86], [-5.0, 3.59, 42.63], [-2.39, 5.94, 41.97], [-5.49, 8.01, 41.95], [-9.38, 6.86, 41.97], [-6.28, 4.79, 41.95], [-8.1, 5.66, 41.29], [-7.34, 3.12, 41.06], [-6.42, 0.1, 40.97], [-10.76, 6.29, 40.39], [-5.48, 5.19, 40.3], [-6.24, 7.72, 40.07], [-7.35, 5.94, 39.41], [-4.25, 3.88, 39.39], [-4.42, 6.86, 39.42], [-5.04, 0.66, 39.39], [-3.14, 5.66, 38.73], [-8.58, 7.25, 38.5], [-7.66, 4.23, 38.42], [-5.8, 6.29, 37.83], [-10.44, 5.19, 37.75], [-5.0, 3.59, 37.52], [-2.39, 5.94, 36.86], [-5.49, 8.01, 36.84], [-9.38, 6.86, 36.86], [-6.28, 4.79, 36.84], [-8.1, 5.66, 36.18], [-7.35, 3.11, 35.98], [-6.36, 0.07, 35.88], [-10.76, 6.3, 35.27], [-5.51, 5.22, 35.17], [-6.18, 7.7, 34.79], [-7.39, 5.98, 34.46], [-4.27, 3.91, 34.25], [-4.37, 6.91, 34.36], [-5.05, 0.74, 34.19], [-3.24, 5.61, 33.63], [-8.44, 7.21, 33.39], [-7.59, 4.25, 33.49], [-5.78, 6.23, 31.65], [-10.62, 5.35, 32.63], [-4.97, 3.63, 32.38], [-2.37, 6.02, 31.76], [-5.72, 8.13, 31.45], [-9.24, 6.92, 31.76], [-6.62, 4.6, 31.8], [-8.53, 5.27, 31.23], [-6.67, 3.71, 30.26], [-8.25, 7.92, 30.51]], "largest_force_eV_per_A": 0.046}, "notes_on_the_results": {"warnings": ["Ba₂ZrS₄'s bare levels, and so the dipole, are those of its partly filled plane, and may be far from a real surface's. So may the line-up, where the crystals hardly bond.", "The joined cell has rearranged, moving an atom of Li in LiNbO₃ by 1.7 Å, and another search could end elsewhere.", "The crystals have begun to react or mix, and the values include that. These atoms have lost at least half of their shortest bonds to their own crystal, and are bonded to the other: 1 Li of LiNbO₃ (from O to S).", "Alone, the slab of LiNbO₃ has rearranged, moving an atom of O by 1.6 Å. Its bare levels are that slab's, and the work is measured against it."]}, "run_times": ["structure search with the learned potential PET-MAD and D3 (230 atoms): 1,352 s on 16 vCPUs (AMD EPYC).", "r²SCAN+rVV10 potentials and edges of a bulk crystal in our DFT code, 2 runs (7 to 10 atoms): 6 to 7 s each on 16 vCPUs (AMD EPYC).", "HSE06 band edges of a bulk crystal in our DFT code, 2 runs (7 to 10 atoms): 9 to 10 s each on 16 vCPUs (AMD EPYC).", "r²SCAN+rVV10 relaxation of a slab in our DFT code, 8 runs (70 to 230 atoms): 46 to 1,315 s each on 16 vCPUs (AMD EPYC, Intel Xeon).", "r²SCAN+rVV10 single point of a slab in our DFT code, 8 runs (70 to 230 atoms): 80 to 958 s each on 16 vCPUs (Intel Xeon)."]}